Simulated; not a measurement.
{"property": "nucleation of a metal on a surface: a small cluster, flat against heaped", "metal": "Pt", "atoms": 6, "substrate": "θ-TaN(0001), with a full layer of NH in the places of the next N", "series": ["Pt clusters on θ-TaN(0001), with a full layer of NH in the places of the next N, by the number of atoms", "Clusters of 6 atoms on θ-TaN(0001), with a full layer of NH in the places of the next N, by the metal", "Clusters of 6 Pt atoms, by the substrate"], "slab": "The slab was cut from the bulk crystal, with 7 atomic layers, and Ta outermost on both sides before its top was covered. The lowest 3 are held at the bulk's places. Its cell has 108 atoms. θ-TaN has the structure of WC, and isn't the usual hexagonal phase, ε. Barrier films are mostly cubic or amorphous. The full, ordered layer is an idealised ending.", "method": "Plane-wave PAW DFT, with a dipole correction, a 3×3 k-mesh and 0.15 eV of Gaussian smearing, from which the energies are extrapolated to none. PBEsol (cutoff 510 eV) chose the structures. r²SCAN+rVV10 (570 eV) and RPBE (510 eV) relaxed those again wherever they give a value, with no wider search. All are on r²SCAN+rVV10's lattice. In the DFT code each final energy had a search for lower electronic states with collinear spins, which doesn't try every magnetic order. There is no spin–orbit, zero-point or thermal term, and no vibrations were calculated. The free atom is in each method's lowest state, which needn't be the real atom's.", "search": "The learned potentials PET-MAD-S v1.6.0 and PET-OMat-S v1.0.0 (with D3) and a third one relaxed 598 random, grown and altered starts, some of them as deep as the lone adatom, and any that split or came within 4.3 Å of its periodic image was dropped. PBEsol at 450 eV on a 2×2 k-mesh shifted off Γ began to relax 49 of their low structures, and went on with 12, of which 6 had the full settings. A potential also chose some of the relaxations' steps, but every structure here ends on DFT's own forces (at most 0.06 eV/Å, or 0.08 in the other relaxed methods).", "definitions": "A cluster is heaped if an atom sits on top of others, or stands over 1.2 Å above one and clearly further from the slab, so an upright one counts. Any other is called flat, and can be tilted, puckered or even three-dimensional. Either may be a saddle. One under which a bond of the slab has parted counts apart, as reacted. Reactions, alloying and defects weren't searched for. But for their difference, the energies are of the lower of flat and heaped, and a positive binding is a gain.", "known_errors": "This method missed our own marks against measurements. In r²SCAN+rVV10, dimers' binding on metals had a median error of 47% (0.09 eV; always guessing the measured median gives 34%), too strong in 6 of 14, with the right sign in 10 of 11 changes over 0.1 eV. Lone atoms' binding, nearly all on metals, had a median error of 26% (0.53 eV; always guessing the measured median gives 15%), too strong in 21 of 26, with the right sign in 48 of 62 changes over 0.1 eV. Whether the flat cluster of six is the lower gave the observed wetting in 50 of 59 pairs, and wrongly said 'wets' in 9 and 'does not wet' in 0, while guessing that metals alone are wetted gets 50. No nitride, silica or passivated face was among these. A search of twice the effort from another seed, on 25 random pairs of this sort, ended over 0.1 eV lower for 8 of 129 structures and as much higher for 1 (by at most 1.2 eV, or 11% of that one's binding against free atoms). It found 6 forms that the first hadn't, and missed 3. With a denser mesh (and a metal one layer thicker) or a wider sheet, the binding per atom of 12 clusters of four against free atoms moved by at most 0.09 eV (2%). Heaped less flat moved by at most 0.11 eV (10% of its mean size), but for one case whose new search missed the lowest heap, by 2.0 eV.", "doubts": ["Some of these results are doubtful; see the notes after them."], "energies_eV": {"heaped less flat, for the whole cluster (positive if flat is lower)": {"PBEsol": -0.82, "r²SCAN+rVV10": -0.92, "RPBE": 1.06}, "binding per atom, against lone adatoms": {"PBEsol": 1.89, "r²SCAN+rVV10": 1.89, "RPBE": 1.88}, "binding of the last atom, against a lone adatom": {"PBEsol": 2.2, "r²SCAN+rVV10": 2.33, "RPBE": 2.34}, "energy per atom over the bulk metal": {"PBEsol": 2.25, "r²SCAN+rVV10": 2.23, "RPBE": 1.79}, "binding per atom, against free atoms": {"PBEsol": 4.16, "r²SCAN+rVV10": 3.88, "RPBE": 3.04}, "binding against two clusters, of 4 and 2 atoms": {"PBEsol": 3.02, "r²SCAN+rVV10": 3.23}, "binding against two clusters, of 3 and 3 atoms": {"PBEsol": 2.96, "r²SCAN+rVV10": 2.92, "RPBE": 2.26}}, "agreement_on_the_sign": {"heaped less flat, for the whole cluster (positive if flat is lower)": "the methods disagree", "binding per atom, against lone adatoms": "all 3 methods agree"}, "reacted_over_the_lowest_intact_in_PBEsol_eV": -1.89, "structures_in_PBEsol": {"surface_cell_ang": [[10.15, 0.0], [-5.07, 8.79]], "flat": {"shape": "planar", "raised_atoms": 0, "distances_between_neighbours_ang": [2.44, 2.44, 2.44, 2.44, 2.44, 2.44, 2.64, 2.64, 2.64], "each_atom's_nearest_in_the_slab_ang": ["H 2.10", "H 2.10", "H 2.10", "H 2.17", "H 2.17", "H 2.17"], "heights_over_the_clean_slab's_highest_atom_but_H_ang": [3.12, 3.12, 3.12, 3.17, 3.17, 3.17], "largest_move_of_a_slab_atom_but_H_ang": 0.04, "bader_charge_e": -0.72, "atoms'_Hirshfeld_moments_muB": [0.0, 0.0, 0.0, 0.0, 0.0, 0.0], "moment_of_the_cell_muB": 0.0, "work_function_eV": 5.37, "binding_within_the_cluster_lifted_off_and_frozen_eV": 22.04, "binding_of_that_frozen_cluster_to_the_slab_eV": 2.11, "distance_to_its_periodic_image_ang": 5.8, "atoms_from_its_middle_ang": ["Pt -1.53 0.00 -0.02", "Pt 0.76 1.32 -0.02", "Pt 0.76 -1.32 -0.02", "Pt -1.41 -2.43 0.02", "Pt -1.40 2.44 0.02", "Pt 2.81 0.00 0.02"], "nearest_slab_atoms_ang": ["H -1.65 0.00 -2.11", "H 0.82 -1.43 -2.11", "H 0.82 1.43 -2.11", "H -1.63 -2.82 -2.10", "H 3.25 0.00 -2.10", "H -1.63 2.82 -2.10", "N -1.70 0.00 -3.18", "N 0.85 -1.47 -3.18", "N 0.85 1.47 -3.18", "N -1.69 -2.93 -3.16", "N 3.38 0.00 -3.16", "N -1.69 2.92 -3.16"]}, "heaped": {"shape": "three-dimensional", "raised_atoms": 3, "distances_between_neighbours_ang": [2.51, 2.51, 2.51, 2.51, 2.51, 2.51, 2.68, 2.68, 2.68], "each_atom's_nearest_in_the_slab_ang": ["H 2.83, H 3.15, H 3.15", "H 2.16, N 2.17, N 2.18, H 2.31, H 2.31", "H 2.16, N 2.17, N 2.17, H 2.31, H 2.32", "H 2.16, N 2.17, N 2.17, H 2.31, H 2.31", "H 2.83, H 3.15, H 3.15", "H 2.84, H 3.15, H 3.15"], "heights_over_the_clean_slab's_highest_atom_but_H_ang": [3.3, 1.61, 1.61, 1.61, 3.3, 3.3], "largest_move_of_a_slab_atom_but_H_ang": 0.14, "bader_charge_e": 0.09, "atoms'_Hirshfeld_moments_muB": [0.5, 0.1, 0.1, 0.1, 0.5, 0.5], "moment_of_the_cell_muB": 1.7, "work_function_eV": 4.76, "binding_within_the_cluster_lifted_off_and_frozen_eV": 19.88, "binding_of_that_frozen_cluster_to_the_slab_eV": 5.1, "distance_to_its_periodic_image_ang": 6.8, "atoms_from_its_middle_ang": ["Pt 0.77 -1.34 0.85", "Pt -1.02 1.77 -0.85", "Pt 2.05 0.00 -0.85", "Pt -1.03 -1.77 -0.85", "Pt 0.78 1.34 0.85", "Pt -1.55 0.00 0.85"], "nearest_slab_atoms_ang": ["H 0.00 0.00 -1.53", "N 2.63 1.45 -2.35", "N -2.58 -1.55 -2.35", "N 2.63 -1.46 -2.35", "N -0.05 -3.00 -2.35", "N -2.58 1.55 -2.35", "N -0.05 3.01 -2.35", "H 0.48 3.37 -1.54", "H 0.49 -3.36 -1.55", "H -3.16 1.26 -1.55", "H 2.67 -2.11 -1.55", "H -3.17 -1.25 -1.55", "H 2.66 2.12 -1.56", "N 0.00 0.00 -2.57", "Ta -0.86 1.48 -3.68", "Ta -0.86 -1.48 -3.68", "Ta 1.71 0.00 -3.68", "H 4.93 0.00 -1.43", "H -2.47 -4.27 -1.43", "H -2.47 4.27 -1.43"]}, "reacted": {"shape": "three-dimensional", "distances_between_neighbours_ang": [2.52, 2.55, 2.58, 2.65, 2.66, 2.66, 2.69, 2.71, 2.74], "each_atom's_nearest_in_the_slab_ang": ["H 1.76, H 1.80, H 2.00", "H 1.76, N 1.97", "N 1.89", "H 1.66, H 1.79, N 1.98", "H 1.66, N 2.01", "H 1.58, N 1.98"], "heights_over_the_clean_slab's_highest_atom_but_H_ang": [2.9, 1.73, 1.62, 1.84, 1.99, 1.97], "slab_bonds_parted": {"H–N": 5}, "largest_move_of_a_slab_atom_but_H_ang": 0.21, "bader_charge_e": 0.88, "atoms'_Hirshfeld_moments_muB": [0.0, 0.0, 0.0, 0.0, 0.0, 0.0], "moment_of_the_cell_muB": 0.0, "work_function_eV": 5.36, "distance_to_its_periodic_image_ang": 5.7, "atoms_from_its_middle_ang": ["Pt 0.25 0.17 0.89", "Pt 0.59 2.53 -0.28", "Pt -1.74 1.57 -0.39", "Pt -1.90 -0.97 -0.17", "Pt 0.27 -2.36 -0.02", "Pt 2.53 -0.95 -0.04"], "nearest_slab_atoms_ang": ["H 3.59 0.21 0.16", "H -1.67 -2.56 0.24", "H 1.85 -2.70 0.35", "H 0.97 1.77 1.26", "H -1.32 -0.42 1.44", "N -2.54 1.93 -2.06", "N 0.15 3.38 -2.00", "N -2.49 -1.22 -2.04", "N 2.72 -1.06 -2.01", "H 0.39 0.15 -1.10", "N 0.19 -2.63 -2.01", "H 2.79 1.55 -1.02", "N 2.75 1.77 -2.03", "N 0.25 0.26 -2.15", "Ta -0.72 1.80 -3.17", "H 2.66 -4.01 -0.99", "H 5.15 0.34 -0.99", "H -2.39 -3.95 -0.98", "Ta 1.82 3.26 -3.18", "Ta -0.75 -1.12 -3.21", "H 5.24 -2.57 -0.98", "H 0.18 -5.52 -0.98"]}}, "lone_adatom": {"binding_against_the_free_atom_eV": {"PBEsol": 2.27, "r²SCAN+rVV10": 2.0, "RPBE": 1.16}, "in_PBEsol": {"each_atom's_nearest_in_the_slab_ang": ["N 1.95, H 2.18"], "heights_over_the_clean_slab's_highest_atom_but_H_ang": [1.89], "largest_move_of_a_slab_atom_but_H_ang": 0.16, "bader_charge_e": -0.22, "atoms'_Hirshfeld_moments_muB": [0.0], "moment_of_the_cell_muB": 0.0, "work_function_eV": 3.8}}, "free_atom's_unpaired_electrons": {"PBEsol": 2.0, "r²SCAN+rVV10": 2.0, "RPBE": 2.0}, "bulk_metal_cohesive_energy_eV": {"PBEsol": 6.41, "r²SCAN+rVV10": 6.11, "RPBE": 4.83}, "clean_slab_in_PBEsol": {"work_function_eV": 2.85}, "other_runs": "Those of the lone adatom, the clean slab and the other references are in this pair's record of two atoms, and each smaller cluster's in its own.", "notes_on_the_results": {"doubts": ["The flat cluster rests on top of the surface's caps, 1.5 Å higher than the foot of the heaped one, which reaches between them, so heaped less flat isn't a preference of shape. Starts at the lone adatom's depth left no lower intact flat one, though a flat one between them may have been missed.", "The lone adatom is only metastable. A separate search found one that stretches or opens a bond of the surface, and is more strongly bound by 1.33 eV in r²SCAN+rVV10 (40% of its binding) and 1.28 eV in RPBE (52% of its binding).", "No energy in RPBE is given that would use PBEsol's flat cluster of 2. ", "With 4, 5 and 6 Pt a learned potential gave a lower structure that came too near its periodic image, such as an endless chain, so a larger cell may hold a lower and longer shape.", "With 2, 3, 4, 5 and 6 Pt a reacted structure lies lower in PBEsol, so the intact ones that the energies use are only metastable.", "The program questioned the state or energy of the lone adatom in r²SCAN+rVV10 (lower_energy_magnetic_state), the heaped cluster of 5 in r²SCAN+rVV10 (lower_energy_magnetic_state), the heaped cluster in r²SCAN+rVV10 (unconfirmed_state), the free atom in PBEsol (fractionally_occupied_shell) and the clean slab in r²SCAN+rVV10 (lower_energy_magnetic_state).", "The clean slab is magnetic in r²SCAN+rVV10, which may be an artefact, and the energies there include whatever of that magnetism the metal quenches."]}, "run_times": ["relaxations with a learned potential, and not DFT, 5 runs (114 atoms): 2 to 30 s each on one shared H100.", "search for a cluster's structures on the learned potential PET-MAD-S v1.6.0 (114 atoms): 715 s on 8 vCPUs (AMD EPYC).", "search for a cluster's structures on the learned potential PET-OMat-S v1.0.0 (114 atoms): 508 s on 8 vCPUs (AMD EPYC).", "PBEsol points of a first look at a cluster, in the DFT code, 10 runs (114 atoms): 120 to 451 s each on 8 vCPUs (AMD EPYC, AMD EPYC 9755, Intel Xeon).", "PBEsol points of a first look at a cluster (first steps chosen on PET-MAD-S v1.6.0, corrected to them), in the DFT code, 10 runs (114 atoms): 133 to 446 s each on 8 vCPUs (AMD EPYC, Intel Xeon).", "PBEsol points of a first look at a cluster (first steps chosen on PET-OMat-S v1.0.0, corrected to them), in the DFT code, 10 runs (114 atoms): 128 to 292 s each on 8 vCPUs (AMD EPYC, AMD EPYC 9755, Intel Xeon).", "PBEsol points that relax a cluster (first steps chosen on PET-OMat-S v1.0.0, corrected to them), in the DFT code (114 atoms): 119 s on 8 vCPUs (Intel Xeon).", "PBEsol points that relax a cluster (first steps chosen on PET-MAD-S v1.6.0, corrected to them), in the DFT code, 3 runs (114 atoms): 290 to 449 s each on 8 vCPUs (AMD EPYC, AMD EPYC 9755).", "PBEsol points that relax a cluster, with the search for lower states (first steps chosen on PET-MAD-S v1.6.0, corrected to them), in the DFT code, 3 runs (114 atoms): 1,888 to 1,996 s each on 32 vCPUs (AMD EPYC, AMD EPYC 9755, Intel Xeon).", "PBEsol points that relax a cluster, with the search for lower states, in the DFT code, 2 runs (114 atoms): 656 to 1,049 s each on 32 vCPUs (AMD EPYC, Intel Xeon).", "search for a cluster's structures at the lone adatom's depth, on the learned potential PET-MAD-S v1.6.0, 3 runs (114 atoms): 252 to 386 s each on 16 vCPUs (AMD EPYC, Intel Xeon).", "search for a cluster's structures at the lone adatom's depth, on the learned potential PET-OMat-S v1.0.0, 3 runs (114 atoms): 238 to 384 s each on 16 vCPUs (AMD EPYC, Intel Xeon).", "PBEsol points of a first look at a cluster (first steps chosen on PET-MAD-S v1.6.0, corrected to them), in the DFT code, 9 runs (114 atoms): 19 to 32 s each on one H100.", "PBEsol points of a first look at a cluster (first steps chosen on PET-OMat-S v1.0.0, corrected to them), in the DFT code, 10 runs (114 atoms): 18 to 37 s each on one H100.", "PBEsol points that relax a cluster (first steps chosen on PET-OMat-S v1.0.0, corrected to them), in the DFT code, 2 runs (114 atoms): 31 to 39 s each on one H100.", "PBEsol points that relax a cluster (first steps chosen on PET-MAD-S v1.6.0, corrected to them), in the DFT code (114 atoms): 72 s on one H100.", "PBEsol points that relax a cluster, with the search for lower states (first steps chosen on PET-OMat-S v1.0.0, corrected to them), in the DFT code (114 atoms): 74 s on one H100.", "r²SCAN+rVV10 points that relax a cluster, with the search for lower states, in the DFT code, 2 runs (114 atoms): 3,169 to 3,376 s each on 32 vCPUs (AMD EPYC).", "RPBE points that relax a cluster, with the search for lower states, in the DFT code, 2 runs (114 atoms): 560 to 3,339 s each on 32 vCPUs (AMD EPYC, Intel Xeon).", "PBEsol single points of a cluster lifted off its slab, with the search for lower states, in the DFT code, 2 runs (6 atoms): 68 to 108 s each on 8 vCPUs (AMD EPYC, Intel Xeon)."]}